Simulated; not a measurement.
{"formula": "Ba2Ta6O15(SeO3)2", "space_group": "C2/m", "property": "phonon spectrum", "method": {"name": "harmonic phonons by finite displacements in r²SCAN", "program": "The DFT code for the forces and phonopy 4.13 for the interpolation, with our own scripts for the force constants and sums", "known_error": "In our tests of r²SCAN on insulators without moments, the highest optical frequency at Γ, without any longitudinal shift, was typically 1.3% from the measured one (91 crystals) and the entropy at 298 K 1.2% (62), with nine in ten within about 6 and 4%, but one soft polar mode was 30% too low."}, "notes": ["The force constants are from frozen waves at 6 distinct wavevectors, on a superlattice that is at least 11 Å across.", "The LO–TO splitting is from Born charges and ε∞ found by perturbation theory with r²SCAN.", "The optical frequencies at Γ are without the shift of the longitudinal modes.", "The sums over the modes are given whether or not the crystal survives to each temperature, and leave out anharmonicity and thermal expansion.", "An instability between the calculated wavevectors could be missed, as could a weak one to a uniform strain.", "The Debye temperature is that of a Debye spectrum with the same mean frequency, and can lie far from the usual one, which rests on the sound waves.", "The dispersion's lines are in the reciprocal axes of the conventional cell, and run from Γ up to the wave that doubles the primitive cell. A point with * is interpolated, which is least sure for the lowest branches, and can make a real mode imaginary. At ζ = 0 the longitudinal modes have their shift for that direction. Only the lowest and the highest modes are listed, and … stands for the rest.", "Wavevectors q are in the reciprocal axes of the conventional cell.", "The values leave out spin–orbit coupling.", "The remaining notes are on the crystal's structure and ground state.", "In a wide-gap oxide of Ti, V, Nb, Ta, Mo or W, the gap in r²SCAN is typically 0 to 15% below the measured edge of absorption, by our tests.", "With spin–orbit coupling a gap in r²SCAN is usually too narrow, so it needn't be nearer the real one than the gap without."], "values": {"has_imaginary_modes": false, "highest_frequency_cm-1": 1014, "optical_frequencies_at_gamma_cm-1": [51, 67, 69, 79, 82, 86, 87, 88, 92, 99, 116, 117, 119, 119, 124, 129, 133, 134, 137, 140, 145, 149, 150, 162, 164, 172, 185, 188, 192, 205, 206, 209, 225, 228, 230, 234, 238, 248, 251, 255, 262, 265, 265, 270, 285, 292, 296, 301, 312, 316, 332, 345, 349, 371, 375, 380, 382, 388, 389, 392, 393, 416, 425, 426, 431, 440, 520, 521, 534, 555, 591, 620, 621, 622, 631, 653, 658, 666, 678, 692, 694, 694, 707, 786, 788, 864, 929, 944, 995, 1009], "highest_longitudinal_frequency_at_gamma_cm-1": 1013, "frequencies_at_zone_boundary_cm-1": {"q = (0, 0, 1/2)": [29, 44, 58, 60, 61, 70, 73, 82, 85, 85, 85, 86, 101, 105, 113, 116, 116, 117, 129, 129, 133, 136, 138, 149, 155, 165, 166, 166, 174, 174, 197, 198, 201, 205, 216, 219, 233, 238, 241, 243, 245, 249, 257, 258, 260, 260, 271, 287, 295, 299, 309, 317, 328, 342, 352, 363, 370, 379, 380, 390, 390, 390, 394, 395, 416, 425, 426, 431, 442, 520, 529, 555, 591, 618, 623, 624, 631, 648, 655, 656, 662, 684, 692, 694, 696, 710, 785, 788, 930, 934, 944, 996, 1014], "q = (1, 0, 0)": [36, 48, 53, 56, 59, 61, 62, 79, 84, 87, 88, 93, 95, 95, 98, 106, 117, 120, 123, 126, 128, 132, 144, 147, 151, 155, 168, 172, 178, 186, 192, 206, 207, 210, 219, 226, 241, 242, 243, 245, 252, 254, 265, 267, 273, 273, 285, 289, 292, 297, 320, 322, 323, 324, 330, 348, 349, 376, 377, 385, 386, 392, 402, 418, 418, 423, 430, 431, 441, 520, 522, 535, 555, 603, 620, 621, 625, 654, 656, 678, 685, 690, 691, 693, 697, 784, 788, 848, 867, 943, 954, 989, 1013], "q = (1, 0, 1/2)": [42, 46, 46, 54, 65, 66, 74, 74, 79, 81, 83, 91, 91, 93, 107, 114, 114, 121, 122, 129, 132, 141, 142, 144, 145, 152, 155, 169, 181, 184, 193, 196, 213, 221, 223, 226, 237, 241, 242, 248, 251, 251, 258, 268, 269, 273, 277, 282, 289, 301, 302, 317, 323, 331, 340, 343, 353, 370, 380, 385, 391, 394, 401, 418, 421, 422, 430, 437, 442, 520, 526, 537, 557, 600, 619, 622, 625, 652, 659, 682, 682, 688, 690, 698, 700, 784, 787, 811, 897, 929, 947, 995, 1014], "q = (1/2, 1/2, 0)": [50, 61, 68, 69, 71, 73, 78, 83, 85, 91, 100, 109, 110, 115, 116, 124, 124, 133, 135, 143, 144, 145, 152, 161, 161, 165, 176, 182, 183, 187, 193, 201, 206, 217, 218, 226, 236, 240, 245, 248, 251, 255, 260, 273, 283, 288, 290, 292, 302, 303, 310, 319, 324, 326, 332, 337, 352, 359, 368, 374, 385, 388, 398, 404, 423, 424, 428, 436, 476, 511, 525, 542, 546, 589, 595, 628, 641, 644, 664, 677, 681, 688, 695, 698, 708, 784, 785, 876, 883, 945, 949, 974, 997], "q = (1/2, 1/2, 1/2)": [51, 60, 65, 69, 72, 74, 79, 82, 89, 92, 97, 99, 116, 118, 119, 123, 124, 132, 137, 138, 146, 148, 151, 156, 164, 169, 173, 182, 185, 190, 191, 196, 204, 215, 223, 229, 236, 241, 244, 247, 248, 251, 270, 274, 275, 279, 289, 292, 296, 308, 313, 318, 320, 334, 337, 338, 352, 354, 359, 379, 384, 390, 399, 402, 425, 426, 428, 436, 475, 511, 525, 543, 545, 590, 594, 629, 640, 641, 664, 672, 682, 687, 694, 697, 713, 784, 785, 862, 897, 946, 947, 972, 997]}, "dispersion_cm-1": {"(ζ, 0, 0)": {"ζ = 0": [0, 0, 0, 51, 67, 69, 79, 82, 86, 87, 88, 92, 99, 117, 119, 119, 123, "…", 865, 944, 953, 995, 1009], "ζ = 1/2*": [31, 31, 44, 58, 65, 66, 76, 77, 82, 88, 88, 91, 93, 100, 108, "…", 866, 943, 953, 992, 1011], "ζ = 1": [36, 48, 53, 56, 59, 61, 62, 79, 84, 87, 88, 93, 95, 95, 98, "…", 867, 943, 954, 989, 1013]}, "(0, ζ, 0)": {"ζ = 0": [0, 0, 0, 51, 67, 69, 79, 82, 86, 87, 88, 93, 99, 116, 117, 119, 119, "…", 869, 929, 944, 995, 1009], "ζ = 1/2*": [56, 62, 65, 68, 72, 77, 77, 84, 91, 95, 96, 98, 106, 115, 117, "…", 884, 944, 950, 975, 997], "ζ = 1": [36, 48, 53, 56, 59, 61, 62, 79, 84, 87, 88, 93, 95, 95, 98, "…", 867, 943, 954, 989, 1013]}, "(0, 0, ζ)": {"ζ = 0": [0, 0, 0, 51, 67, 69, 80, 82, 86, 87, 90, 92, 99, 116, 117, 119, 119, "…", 924, 942, 944, 995, 1013], "ζ = 1/4*": [19, 26, 46, 53, 66, 68, 73, 78, 79, 88, 92, 96, 102, 113, 115, "…", 926, 938, 944, 995, 1014], "ζ = 1/2": [29, 44, 58, 60, 61, 70, 73, 82, 85, 85, 85, 86, 101, 105, 113, "…", 930, 934, 944, 996, 1014]}}, "density_of_states": {"bin_width_cm-1": 100, "percent_of_modes": [13, 21, 19, 15, 7, 5, 11, 3, 2, 4, 1]}, "mean_frequency_cm-1": 353, "mean_frequency_by_element_cm-1": {"Ba": 92, "Ta": 189, "Se": 260, "O": 434}, "debye_temperature_of_the_mean_frequency_K": 677, "widest_gap_cm-1": 14, "branch_groups": [{"branches": 91, "range_cm-1": [0, 956], "kinetic_energy_percent": {"O": 67, "Ta": 20}}, {"branches": 2, "range_cm-1": [970, 1014], "kinetic_energy_percent": {"O": 98}}], "zero_point_energy_meV_per_atom": 65.7, "vibrational_free_energy_meV_per_atom": {"50 K": 65, "100 K": 63, "200 K": 52, "298 K": 33, "600 K": -61, "1000 K": -241}, "vibrational_entropy_J_per_K_mol_atoms": {"50 K": 2.0, "100 K": 6.4, "200 K": 15.0, "298 K": 22.0, "600 K": 36.9, "1000 K": 49.0}, "isochoric_heat_capacity_J_per_K_mol_atoms": {"50 K": 4.0, "100 K": 9.2, "200 K": 15.7, "298 K": 19.1, "600 K": 23.0, "1000 K": 24.2}, "isochoric_specific_heat_at_298_K_J_per_g_K": 0.32, "mean_on_site_force_constant_N_per_m": {"Ba": 82, "Ta": 540, "Se": 534, "O": 234}, "rms_displacement_along_one_axis_at_298_K_Å": {"Ba": 0.092, "Ta": 0.06, "Se": 0.074, "O": 0.102}, "rms_displacement_along_one_axis_at_0_K_Å": {"Ba": 0.039, "Ta": 0.027, "Se": 0.037, "O": 0.061}, "rms_displacement_by_axis_at_298_K_Å": {"Ba": {"a": 0.084, "b": 0.086, "c": 0.103}, "Ta": {"a": 0.058, "b": 0.061, "c": 0.06}, "Se": {"a": 0.075, "b": 0.075, "c": 0.071}, "O": {"a": 0.102, "b": 0.103, "c": 0.101}}}, "structure": {"cell": {"a": 16.606, "b": 5.667, "c": 9.633, "beta": 97.18}, "sites": [["Ba", "4i", 0.1355, 0, 0.5338], ["Ta", "4i", 0.0996, 0, 0.9188], ["Ta", "4i", 0.3215, 0, 0.83], ["Ta", "4i", 0.4818, 0, 0.3334], ["Se", "4i", 0.2729, 0, 0.2692], ["O", "2a", 0, 0, 0], ["O", "4h", 0, 0.2799, 0.5], ["O", "4i", 0.2073, 0, 0.842], ["O", "4i", 0.3548, 0, 0.396], ["O", "4i", 0.4136, 0, 0.7164], ["O", "8j", 0.0632, 0.2403, 0.7783], ["O", "8j", 0.1458, 0.2502, 0.0519], ["O", "8j", 0.2201, 0.229, 0.333]], "relaxed_in": "r²SCAN", "starting_structure": "a guess, made by putting other elements into another crystal's structure, and relaxing or resizing it with learned potentials"}, "ground_state": {"method": "r²SCAN", "program": "dft", "energy_above_hull_meV_per_atom": 0, "magnetic_order": "none"}, "notes_on_the_results": {"notes": ["The zone's boundary is listed only where a wave doubles the cell. The softest mode there has 64% of its kinetic energy on Ta and 23% on O, and moves the atoms mostly along b. O moves furthest."]}, "run_times": {"this_property": ["r²SCAN single point, 240 runs: from 10 s (31 atoms, 48 k-points) to 98 s (62 atoms, 24 k-points) on 16 vCPUs, summing to 2.8 h.", "r²SCAN DFPT permittivity and Born charges with their ground state (31 atoms, 24 k-points, further k-points of its own for the field's response): 43 s on 16 vCPUs (Intel Xeon).", "phonopy, phonon spectrum and thermal properties from given force constants (31 atoms): 11 s on 4 vCPUs (AMD EPYC).", "phonopy, phonon density of states from given force constants (31 atoms): 5 s on 4 vCPUs (AMD EPYC).", "phonopy, phonon dispersion from given force constants (31 atoms): 2 s on 4 vCPUs (AMD EPYC).", "Together these used 46 vCPU-hours."]}}